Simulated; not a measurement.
{"property": "local vibrational modes of a defect", "host": "β-Ga₂O₃", "formula": "Ga2O3", "defect": "Mg on a site of Ga paired with N on a site of O", "symbol": "Mg_Ga–N_O", "charge": "+3", "space_group_of_the_host": "C2/m", "series": ["Local modes of N on a site of O paired with another defect, in β-Ga₂O₃", "Local modes of Mg_Ga–N_O in β-Ga₂O₃, by charge", "Local modes of Mg_Ga–N_O(+3) across hosts"], "method": "Every value is calculated by DFT, and not measured, in the plane-wave PAW program VASP 6.6.1, and is in the meta-GGA r²SCAN unless it's under another method's name. The cell has 80 sites, on the lattice of r²SCAN in our DFT code, with one mean-value k-point, a cutoff of 500 eV and the PAW files Ga_d_GW, Mg, N_GW_new and O_GW_new. Its charge has a uniform background, and its forces no correction for that. Each run began with a rough one in PBEsol, from neutral atoms, whose mismatch in charge can set off a BRMIX warning there. The form and spin that it starts from were the lowest at this charge in HSE06, in a search of many sites, shapes and spins in our DFT code, on an earlier build, in which this charge is stable for some Fermi levels. That leaves out states whose carrier spreads into the host's bands. Such a search misses a lower form in about 4% of cases. r²SCAN relaxed that start, and moved the light atom (N#1) by ±0.02 Å along three axes. The other force constants began as the perfect supercell's in r²SCAN, with guessed springs for new bonds. Those that a local mode needs were then calculated, by further moves along it, until at least 95% of it lay along calculated moves. That analysis is by our own code. To compare methods, the screened hybrid HSE06 and the GGAs PBEsol and RPBE were each set to relax the defect in that cell, and to move it there along the highest of those modes, up to three (only the highest of a degenerate set), allowing for a small change in their shape. All keep that one lattice. Each method's own would change its values. There is no dispersion term, spin–orbit coupling, temperature or zero-point expansion of the lattice.", "lab_check": "For modes of heavier atoms, r²SCAN passed a check against 45 measured lines in semiconductors, with none in an oxide. It found no mode for one. Its harmonic values of the rest were 2.0% off on average and 9% at worst, and its changes between defects in one host were 8% off, with the right sign in 269 of the 270 that were over 3%. HSE06 was about 2% off, and PBEsol and RPBE 3 to 4% too low. Over both H and heavier atoms, 45 isotope shifts were 4.6% off. Most of the measured lines were read in abstracts, reviews and tables, and no mode in a gap of the host's bands was among them.", "known_error": "In 95 defects in oxides, nitrides and other crystals with wide gaps, a cell of about twice this size changed local modes by 0.5% on average and 2.6% at most, but for one that relaxed otherwise. A 2×2×2 k-mesh changed those of about 120 defects by 0.2% on average and 3% at most. Harder PAW files at 950 eV changed 115 defects' modes by 0.5% on average and 7% at most. Moving every atom changed three defects' by at most 0.2%. A mode near a band's edge can count as local in one cell and not in another, and one can be missed if it's weakly localised, above all in a gap, or if it lies mostly on a displaced neighbour. Under 1,000 cm⁻¹ HSE06's values, which come from its forces, are now and then rough. ", "definitions": "A local mode here lies outside the perfect crystal's phonon bands (over 1% above their top, or in a gap and 2.5% clear of them), and has at least 30% of its kinetic energy on the light atoms and their neighbours. The defect's other atoms may have modes of their own, which are given apart, and only where they were calculated and lie over 2% above the bands. The point group is that of the atoms within about 3 Å of the defect, to 0.05 Å. Modes that it makes degenerate are given as one, at their mean, since the cell's shape and its k-points can split them, and can lower the point group too. Wavenumbers are harmonic unless they're called anharmonic, and are for each element's commonest isotope. Whether a mode shows in infrared absorption or Raman scattering isn't calculated. A light atom's force constants and own wavenumbers are with every other atom held, along its three principal axes, and aren't lines of a spectrum. Its quartiles are those of the wavenumbers among which its kinetic energy along that axis is shared once all atoms move. Inside the host's bands these are rough, since they rest mostly on the perfect crystal's force constants, and are no sharp lines. A small v is a vacancy.", "structure_in_r²SCAN": {"shape": "One Mg lies 0.30 Å from a 6-fold site of Ga, with 5 O at 1.93 to 2.14 Å. One N lies between the sites, with 2 O at 1.35 to 1.36 Å and 1 Ga at 2.17 Å. A 3-fold site of O is empty, 2.18 Å from the Mg and 1.68 Å from the N. Those two atoms are 2.55 Å apart. Of the host's other atoms, these have drawn apart: Ga–O from 1.94 to 2.98 Å.", "point_group": "C1", "atoms_Å": {"N#1": "0.000 0.000 0.000", "O#2": "-0.478 1.193 0.409", "O#3": "1.338 0.074 -0.206", "Ga#4": "-1.290 -1.170 -1.297", "Mg#5": "-1.242 0.319 2.206"}, "largest_force_left_eV/Å": 0.009}, "electrons_in_r²SCAN": {"net_spin_μB": 1, "moments_in_the_atoms'_spheres_μB": {"N#1": 0.51, "O#2": 0.13, "O#3": 0.11}, "least_gap_within_one_spin_at_the_k_point_eV": 2.15, "energies_of_other_net_spins_above_it_unrelaxed_eV": {"3 μB": 3.85}}, "top_of_the_host's_phonon_bands_in_r²SCAN": "809 cm⁻¹, from the force constants of a perfect cell of 170 sites. Those lack the long-range field of the longest longitudinal optical waves, which may lie higher, or in a gap. Without that field a gap among the optical bands can also close, and a mode in it then isn't listed.", "local_modes": [{"r²SCAN_wavenumber_cm⁻¹": 1106, "degeneracy": 1, "lies": "37% above the host's phonon bands", "shares_of_its_kinetic_energy": {"N#1": 0.58, "O#2": 0.24, "O#3": 0.18}, "moves_for_a_longest_of_1": {"N#1": "-0.49 -0.84 -0.23", "O#2": "-0.11 0.56 0.18", "O#3": "0.50 0.14 0.00"}, "changes_of_bonds_with_those_moves": {"N#1–O#2": 1.23, "N#1–O#3": 1.0, "N#1–Ga#4": -0.9}, "isotopes_in_r²SCAN": [{"change": "¹⁵N in place of ¹⁴N at N#1", "wavenumber_cm⁻¹": 1085, "shift_cm⁻¹": -21.3}], "by_method_cm⁻¹": {"r²SCAN": 1106, "HSE06": 1182, "PBEsol": 1099, "RPBE": 1070}, "methods'_range_as_%_of_their_mean": 10.1}, {"r²SCAN_wavenumber_cm⁻¹": 961, "degeneracy": 1, "lies": "19% above the host's phonon bands", "motion": "N#1 moves to and fro between O#2 and O#3, lengthening one distance as it shortens the other: an asymmetric stretch.", "shares_of_its_kinetic_energy": {"N#1": 0.63, "O#3": 0.18, "O#2": 0.13}, "moves_for_a_longest_of_1": {"N#1": "-0.87 0.44 0.21", "O#2": "0.16 -0.38 -0.14", "O#3": "0.50 0.01 -0.06", "Mg#5": "0.01 0.03 -0.05"}, "changes_of_bonds_with_those_moves": {"N#1–O#2": -1.2, "N#1–O#3": 1.37, "N#1–Ga#4": -0.16}, "isotopes_in_r²SCAN": [{"change": "¹⁵N in place of ¹⁴N at N#1", "wavenumber_cm⁻¹": 940, "shift_cm⁻¹": -20.2}], "by_method_cm⁻¹": {"r²SCAN": 961, "HSE06": 1067, "PBEsol": 981, "RPBE": 936}, "methods'_range_as_%_of_their_mean": 13.3}], "light_atoms_in_r²SCAN": [{"atom": "N#1", "neighbours_Å": {"O#2": 1.349, "O#3": 1.356, "Ga#4": 2.171}, "principal_axes": [{"axis": "-0.57 -0.79 -0.23", "force_constant_eV/Å²": 40.5, "own_wavenumber_cm⁻¹": 887, "quartiles_cm⁻¹": [300, 1110, 1110]}, {"axis": "-0.82 0.53 0.22", "force_constant_eV/Å²": 32.2, "own_wavenumber_cm⁻¹": 791, "quartiles_cm⁻¹": [290, 960, 960]}, {"axis": "0.05 -0.32 0.95", "force_constant_eV/Å²": 7.29, "own_wavenumber_cm⁻¹": 376, "quartiles_cm⁻¹": [350, 370, 400]}]}], "bonds_by_method_Å": {"mean from N#1 to O#2 and O#3": {"r²SCAN": 1.352, "HSE06": 1.334, "PBEsol": 1.347, "RPBE": 1.361}}, "host_crystal": {"primitive_cell_Å": ["0.0000 3.0398 0.0000", "-1.3888 0.0000 5.6410", "6.1283 -1.5199 0.0022"], "supercell_matrices": {"80 sites": [[-1, 1, -1], [2, 0, -1], [-3, -1, -1]]}}, "run_times": ["r²SCAN relaxation, force constants and local modes, in VASP, in the small cell (80 atoms): 3,914 s on 16 vCPUs (AMD EPYC).", "HSE06 relaxation and displacements, in VASP, in the small cell (80 atoms): 9,218 s on 32 vCPUs (AMD EPYC).", "PBEsol relaxation and displacements, in VASP, in the small cell (80 atoms): 1,196 s on 16 vCPUs (AMD EPYC).", "RPBE relaxation and displacements, in VASP, in the small cell (80 atoms): 1,567 s on 16 vCPUs (AMD EPYC).", "r²SCAN single point at another spin, in VASP, in the small cell (80 atoms): 291 s on 16 vCPUs (AMD EPYC)."]}